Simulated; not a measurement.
{"subject": "Segregation of F to the Σ11 (113)[1-10] symmetric tilt boundary of Ir (fcc)", "series": ["Guests at the Σ11 (113)[1-10] symmetric tilt boundary of Ir (fcc), in which the guest changes", "F at the grain boundaries of Ir (fcc), in which the boundary changes", "F at the Σ11 (113)[1-10] symmetric tilt boundary of fcc metals, in which the host changes"], "method": "Plane-wave PAW r²SCAN, at a cutoff of 570 eV, with no spin–orbit coupling, zero-point energy or entropy. The periodic cell has 154 sites and one guest for every 0.86 nm² of the boundary, 9.0 Å from its images. Its size is fixed, and its second boundary, whose atoms are held, is 12.9 Å away. The learned potential PET-MAD proposed forms at the boundary from 46 starts. r²SCAN relaxed 5 of those forms, mostly the likeliest to be lowest. The perfect crystal, in a cell of 108 sites, was searched likewise. The starts had the guest both on sites and in holes, and an atom that it replaces goes to the perfect crystal. A guest beside a vacancy wasn't tried, and a large one may lie lower there. Relaxations ran to 0.015 eV/Å, looser than the program's default, on 4 k-points with a Gaussian smearing of 0.25 eV. Each energy is a single point on 28 k-points, at a smearing of 0.15 eV, with a search for lower electronic states, extrapolated to no smearing. In those the program solves a few k-points and interpolates to the rest, which isn't its default, and the search's trials take a coarser mesh. The other cells' meshes are about as dense. The other methods are such single points on r²SCAN's lowest structures, scaled to their own volume of Ir: PBEsol (510 eV, lengths × 0.9959) and RPBE (510 eV, lengths × 1.011). Neighbours are an element's atoms up to 1.25 times as far as its nearest. A segregation energy is a form's energy less that of the guest's lowest form in the perfect crystal, so a negative one means that the boundary binds it. Whether the guest would dissolve or precipitate isn't tested.", "known_errors": "In our tests on 14 cases in metals, twice the area moved the lowest segregation energy by 0.04 eV on average (6% of the mean size, and at most 0.20 eV), and the change in the work of separation by 0.05 eV on average (5% of the mean size, and at most 0.39 eV). Harder searches on other potentials found a form over 0.05 eV lower, in the bulk or at the boundary, in none of 40 random cases, and on the faces in 1 of 40.", "lab_check": "This sort missed its lab check, of segregation energies in metals. Differences between guests' enthalpies in one metal were off by 0.43 eV, or 139% of their measured size. The median of three of our higher-energy boundaries stood for a polycrystal. Ours is the lowest site's energy at 0 K, while a measurement is made hot, and averages over many sites.", "clean_boundary": {"method": "r²SCAN", "crystal": "fcc", "sigma": 11, "disorientation_deg": 50.48, "energy_J_m2": 0.605, "excess_volume_A": 0.13, "work_of_separation_J_m2": 5.66, "roomiest_hole_radius_A": 2.08, "roomiest_hole_radius_in_the_bulk_A": 1.92, "repeat_in_coincidence_cells": 1, "found_by": "A search of 2,755 trials on interatomic potentials, ranked by the learned PET-MAD, varied the grains' slide, the boundary's number of atoms and its repeat, at the crystal's composition. r²SCAN relaxed the lowest candidates, and this is the lowest of those that ended soundly, or the simplest that ties with it."}, "in_the_perfect_crystal": [{"form": "in place of Ir", "r²SCAN": {"site_without_the_guest": {"neighbours": "12 Ir at a mean 2.72 Å", "Voronoi_volume_A3": 14.2}, "guest_off_that_site_A": 0.55, "guest_to_neighbours_A": {"Ir": [2.35, 2.35, 2.35, 2.79, 2.79, 2.79, 2.79, 2.79, 2.79]}, "guest_Voronoi_volume_A3": 14.2, "largest_move_of_the_host_A": 0.06, "guest_Bader_charge_e": -0.66}}], "at_the_boundary": [{"form": "in place of Ir, 0.6 Å from the plane", "such_places_per_nm2": 16.32, "r²SCAN": {"site_without_the_guest": {"neighbours": "11 Ir at a mean 2.70 Å", "Voronoi_volume_A3": 14.6}, "guest_off_that_site_A": 0.87, "guest_to_neighbours_A": {"Ir": [2.04, 2.13]}, "guest_Voronoi_volume_A3": 15.1, "largest_move_of_the_host_A": 0.14, "guest_Bader_charge_e": -0.65, "segregation_energy_eV": -1.23}}, {"form": "in place of Ir, on the plane (the roomiest site)", "such_places_per_nm2": 8.16, "r²SCAN": {"site_without_the_guest": {"neighbours": "12 Ir at a mean 2.75 Å", "Voronoi_volume_A3": 15.0}, "guest_off_that_site_A": 0.86, "guest_to_neighbours_A": {"Ir": [2.12, 2.12]}, "guest_Voronoi_volume_A3": 15.3, "largest_move_of_the_host_A": 0.06, "guest_Bader_charge_e": -0.64, "segregation_energy_eV": -0.85}}, {"form": "in place of Ir, 3.6 Å from the plane (the tightest site)", "such_places_per_nm2": 16.32, "r²SCAN": {"site_without_the_guest": {"neighbours": "12 Ir at a mean 2.71 Å", "Voronoi_volume_A3": 14.1}, "guest_off_that_site_A": 0.52, "guest_to_neighbours_A": {"Ir": [2.26, 2.44, 2.45, 2.69, 2.69, 2.79, 2.79, 2.8, 2.8]}, "guest_Voronoi_volume_A3": 14.1, "largest_move_of_the_host_A": 0.05, "guest_Bader_charge_e": -0.66, "segregation_energy_eV": -0.23}}, {"form": "in place of Ir, 1.6 Å from the plane", "such_places_per_nm2": 16.32, "r²SCAN": {"site_without_the_guest": {"neighbours": "12 Ir at a mean 2.72 Å", "Voronoi_volume_A3": 14.3}, "guest_off_that_site_A": 0.82, "guest_to_neighbours_A": {"Ir": [2.23, 2.23, 2.23]}, "guest_Voronoi_volume_A3": 14.3, "largest_move_of_the_host_A": 0.15, "guest_Bader_charge_e": -0.66, "segregation_energy_eV": -0.19}}], "lowest_form": {"segregation_energy_eV": {"r²SCAN": -1.23, "PBEsol": -1.09, "RPBE": -1.08}, "agreement": "The methods agree on the sign. In r²SCAN, PBEsol and RPBE the boundary binds the guest. They span 0.15 eV, or 12% of the largest."}, "cohesion": {"method": "The cell is parted at the weakest cut that was found for the clean boundary (others may be as weak) by 13 Å of vacuum, with a dipole correction, and relaxed. The change in the work of separation is the guest's energy on the faces less that in its lowest form at the boundary (Rice and Wang's measure), so a positive one strengthens it and a negative one embrittles it. This is ideal brittle parting, with no plasticity, and it matters only as far as the guest gathers there. r²SCAN relaxed 5 of the potential's forms on the faces.", "lab_check": "This sort passed its lab check, of the sign of a guest's effect on cohesion in metals. Most of those measurements are loose, and the size of the change is unchecked.", "with_the_guest_in_its_lowest_form_on_or_just_under_either_face": {"form": "added, 1.6 Å beyond the outermost plane of a face", "r²SCAN": {"guest_to_neighbours_A": {"Ir": [2.12, 2.12]}, "largest_move_of_the_host_A": 0.08, "guest_Bader_charge_e": -0.62, "change_in_work_function_eV": 0.25, "segregation_energy_eV": -4.94}, "change_in_work_of_separation_eV_per_guest": {"r²SCAN": -3.71, "PBEsol": -4.01, "RPBE": -3.75}, "at_this_coverage": {"r²SCAN": {"J_m2": -0.69, "percent_of_the_clean_work": -12.2}}, "agreement": "The methods agree on the sign. In r²SCAN, PBEsol and RPBE it lowers the work of separation of the boundary. They span 0.30 eV, or 7% of the largest."}, "with_the_guest_left_where_that_cut_finds_it": {"form": "2.0 Å beyond the outermost plane of a face, with one Ir site left empty on the other face", "r²SCAN": {"site_without_the_guest": {"neighbours": "7 Ir at a mean 2.64 Å"}, "guest_to_neighbours_A": {"Ir": [1.91]}, "largest_move_of_the_host_A": 0.14, "guest_Bader_charge_e": -0.58, "change_in_work_function_eV": 0.46, "segregation_energy_eV": -4.27}, "change_in_work_of_separation_eV_per_guest": {"r²SCAN": -3.04, "PBEsol": -3.32, "RPBE": -3.29}, "at_this_coverage": {"r²SCAN": {"J_m2": -0.57, "percent_of_the_clean_work": -10.0}}, "agreement": "The methods agree on the sign. In r²SCAN, PBEsol and RPBE it lowers the work of this parting, which isn't the easiest. They span 0.28 eV, or 8% of the largest."}}, "structure": {"about": "The lowest form at the boundary, relaxed in r²SCAN, in Å, from the guest outwards. The boundary is normal to z.", "cell": [[9.516, -4.509, 0.0], [0.0, 9.017, 0.0], [0.0, 0.0, 25.764]], "atoms": "F 0.00 0.00 0.00; Ir 0.00 -0.68 1.92; Ir 0.00 2.05 0.57; Ir 1.38 1.55 -1.79; Ir -1.39 1.55 -1.78; Ir 2.72 -0.52 -0.69; Ir -2.73 -0.52 -0.69; Ir 1.38 -2.60 0.61; Ir -1.38 -2.60 0.61; Ir 1.34 -0.93 -2.92; Ir -1.34 -0.93 -2.92; Ir -2.71 -0.57 1.88; Ir 2.71 -0.57 1.88; Ir 2.70 1.93 0.58; Ir -2.71 1.93 0.58; Ir 0.00 -2.95 -1.71; Ir 1.35 1.47 2.93; Ir -1.36 1.48 2.93; Ir 0.00 1.12 -4.06; Ir 0.00 -3.06 2.94; Ir -1.38 4.01 -0.69; Ir 2.69 -2.96 -1.73; Ir -2.70 -2.96 -1.73; Ir 1.36 -0.98 4.16; Ir -1.36 -0.98 4.16; Ir -1.37 3.93 1.90; Ir 0.00 3.58 -2.94; Ir 4.08 1.52 -1.74; Ir -4.09 1.52 -1.74; Ir 4.08 -2.58 0.60; Ir 2.72 -3.02 2.95; Ir -2.73 -3.02 2.95; Ir 2.72 1.12 -4.09; Ir -2.72 1.12 -4.09; Ir 4.07 -0.94 -2.95; Ir -4.08 -0.94 -2.96; Ir 4.07 1.48 2.94; Ir 1.37 -5.01 -0.69; Ir -4.08 1.48 2.94; Ir -2.72 3.58 -2.96; Ir 0.00 1.08 5.29; Ir 0.00 -1.34 -5.24; Ir 0.00 3.53 4.16; Ir 1.35 -3.38 -4.08; Ir -1.35 -3.38 -4.08; Ir 1.37 -5.08 1.90; Ir -4.09 4.00 -0.69; Ir 4.08 -0.97 4.16; Ir -4.08 -0.97 4.16; Ir -4.08 3.95 1.90; Ir 2.71 1.08 5.30; Ir -2.72 1.08 5.30; Ir 2.71 -1.34 -5.25; Ir -2.72 -1.34 -5.25; Ir -2.72 3.53 4.16; Ir 1.35 3.16 -5.26; Ir -1.36 3.16 -5.26; Ir 1.36 -3.43 5.30; Ir -1.36 -3.43 5.30; Ir 4.08 -5.02 -0.69; Ir 1.36 0.70 -6.41; Ir -1.36 0.70 -6.41; Ir 0.00 -1.38 6.47; Ir 4.07 -3.40 -4.08; Ir 2.72 -5.44 -2.96; Ir 4.08 -5.07 1.90; Ir 2.72 -1.38 6.47; Ir -2.72 -1.38 6.47; Ir 1.36 3.13 6.47; Ir -1.36 3.13 6.47; Ir -4.08 3.17 -5.26; Ir 2.72 -5.48 4.16; Ir 0.00 -3.80 -6.40; Ir 4.08 -3.43 5.30; Ir 4.08 0.70 -6.41; Ir -4.08 0.70 -6.41; Ir -4.08 6.44 0.61; Ir -1.36 0.67 7.62; Ir 1.36 0.68 7.62; Ir 1.35 -1.77 -7.58; Ir -1.36 -1.77 -7.58; Ir 2.71 -3.81 -6.41; Ir -4.07 5.62 -4.08; Ir 0.00 2.74 -7.58; Ir -4.08 3.13 6.47; Ir 2.72 2.74 -7.58; Ir -2.72 2.74 -7.58; Ir 0.00 -3.83 7.62; Ir 4.08 0.67 7.62; Ir -4.08 0.67 7.62; Ir -2.72 5.21 -6.41; Ir -4.08 5.59 5.30; Ir 0.00 0.29 -8.71; Ir 4.07 -1.76 -7.56; Ir -4.07 -1.76 -7.56; Ir 4.07 -5.85 -5.26; Ir 2.72 -3.83 7.62; Ir 1.36 -1.79 8.79; Ir -1.36 -1.79 8.79; Ir 2.72 0.29 -8.71; Ir -2.72 0.29 -8.71; Ir 0.00 2.72 8.80; Ir 2.72 2.72 8.79; Ir -2.72 2.72 8.79; Ir -2.72 5.18 7.62; Ir 4.08 -5.89 6.47; Ir 1.36 -4.22 -8.72; Ir 4.08 -1.79 8.80; Ir -4.08 -1.79 8.80; Ir 0.00 0.27 9.93; Ir -1.36 4.80 -8.72; Ir 0.00 -2.18 -9.93; Ir 1.36 2.33 -9.93; Ir -1.36 2.33 -9.93; Ir 2.72 0.27 9.93; Ir -2.72 0.27 9.93; Ir 4.07 -4.22 -8.72; Ir -2.72 -2.17 -9.93; Ir 2.72 -2.17 -9.93; Ir -4.08 4.80 -8.72; Ir 1.36 -4.24 9.93; Ir -4.08 2.33 -9.92; Ir 4.08 2.34 -9.93; Ir 1.36 -0.14 -10.98; Ir -1.36 -0.14 -10.98; Ir -1.36 4.78 9.93; Ir 0.00 -2.18 11.15; Ir -1.36 2.33 11.15; Ir 1.36 2.33 11.15; Ir 4.08 -4.24 9.93; Ir -2.72 -2.18 11.15; Ir 2.72 -2.18 11.15; Ir 4.08 -0.14 -10.98; Ir -4.08 -0.14 -10.98; Ir -4.08 4.78 9.93; Ir 0.00 4.37 -10.98; Ir -4.08 2.33 11.15; Ir 4.08 2.33 11.15; Ir -2.72 4.37 -10.98; Ir 2.72 -4.65 -10.98; Ir 1.36 -0.14 12.20; Ir -1.36 -0.14 12.20; Ir 0.00 1.89 -12.27; Ir 1.36 -2.62 -12.27; Ir -1.36 -2.62 -12.27; Ir 2.72 1.89 -12.27; Ir -2.72 1.89 -12.27; Ir 4.08 -0.14 12.20; Ir -4.08 -0.14 12.20; Ir 0.00 4.37 12.20; Ir 4.08 -2.62 -12.27; Ir -2.72 4.37 12.20; Ir 2.72 -4.65 12.20; Ir -4.08 6.40 -12.27"}, "run_times": ["relaxations with the learned potential PET-MAD, which propose the guest's sites, 3 runs (108 to 154 atoms): 100 to 444 s each on 16 vCPUs (AMD EPYC, Intel Xeon).", "r²SCAN relaxation, 5 runs (108 to 109 atoms): 135 to 604 s each on 8 vCPUs (AMD EPYC).", "r²SCAN single point, with a search for lower electronic states, in the DFT code (108 atoms): 302 s on 16 vCPUs (AMD EPYC).", "r²SCAN single point, with a search for lower electronic states, in the DFT code, 5 runs (108 to 155 atoms): 50 to 131 s each on one H100.", "PBEsol stresses of the perfect crystal, for its lattice, in the DFT code (1 atoms): 5 s on 16 vCPUs (AMD EPYC).", "PBEsol single point, with a search for lower electronic states, in the DFT code, 6 runs (108 to 155 atoms): 22 to 55 s each on one H200.", "RPBE stresses of the perfect crystal, for its lattice, in the DFT code (1 atoms): 5 s on 16 vCPUs (AMD EPYC).", "RPBE single point, with a search for lower electronic states, in the DFT code, 3 runs (108 to 155 atoms): 25 to 60 s each on one H200.", "RPBE single point, with a search for lower electronic states, in the DFT code, 4 runs (108 to 154 atoms): 30 to 61 s each on one H100.", "r²SCAN relaxation, 5 runs (154 to 155 atoms): 15 to 28 s each on one H100.", "r²SCAN relaxation, 9 runs (154 to 155 atoms): 13 to 26 s each on one H200.", "r²SCAN single point, with a search for lower electronic states, in the DFT code, 5 runs (154 to 155 atoms): 71 to 144 s each on one H200.", "PBEsol single point, with a search for lower electronic states, in the DFT code (154 atoms): 53 s on one H100."]}